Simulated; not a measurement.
{"material": "Pnma HfSi(110) on Ia-3 Gd₂O₃(110)", "family": "metals on semiconductors and insulators", "design": {"substrate": "Gd2O3", "film": "HfSi", "fit": 1}, "method": "One abrupt interface between two stoichiometric slabs in vacuum, at 0 K, with the film strained to the substrate. Indices are on the axes of each space group's standard setting. Each crystal was relaxed beforehand in r²SCAN+rVV10 in VASP. The learned potential PET-MAD ranked its faces and endings, and with D3 chose the arrangement, and but for magnetic metals and some other magnets set the film's thinning and inner displacements and each slab's far face, which DFT holds as they are. r²SCAN+rVV10 in our DFT code (PAW, 480 eV, dipole correction) relaxed up to 6 Å on each side of the interface, and the same atoms of each slab alone, for up to three pairs of endings. The values are those of the pair with the highest work of separation less the cost of its two cuts, which is the potential's less what the bare slabs gain in DFT. Band edges are those of the unstrained bulk crystals in HSE06, plus any spin–orbit shift from r²SCAN in VASP, lined up by the atoms' potentials in each slab's middle, and followed to the interface along any field there.", "check_against_measurements": {"summary": "The barriers were compared with published measurements on 249 pairs, whatever face was measured and with a pair's two barriers related by its measured gap, and were 0.45 eV off for electrons and 0.53 for holes (root mean square), with the largest misses on wide gaps. Their differences between two substrates under one metal beat predicting none, though for electrons only narrowly without the gaps of over 5 eV, but those between two metals on one substrate didn't: they were 0.44 eV off against 0.38, though 70% of those measured at 0.2 eV or more had the right sign. The works were compared with those of 62 pairs, mostly from liquid drops on ceramics or glass and then raised by 28% (the median by which the solid metals' calculated surface energies exceed their liquids' measured surface tensions), and were 0.76 J/m² too high on average, most of all on nitrides, SiC and diamond, and their differences were worse than predicting none (1.04 against 0.54 J/m²). The dipole is unchecked. Where two metals' barriers were calculated to differ by 0.65 eV or more, the measured difference was typically a third of that, so a ranking of metals is the calculation's, and may not hold in real contacts. The 25 electron barriers that were calculated at 0.6 eV or less, with 1.5 eV or more for holes, were 0.5 eV too low on average. About a fifth of the library was added after this comparison: most of its magnets, ordered alloys and semimetals, every crystal of over 24 atoms, and those with Pr, Nd or a noble gas. Eleven electron barriers with those metals, seven of them Cr's, were then 0.77 eV off, or 0.43 without Cr on BN, which was 2.2 eV too low. Three more were stopped unfinished.", "properties": {"electron barrier": {"bar": "missed, with an error in a change of substrate of 0.63 eV, against a bar of 0.40 and 1.31 for predicting no change", "least_change_taken_as_resolved": "0.65 eV"}, "hole barrier": {"bar": "missed, with an error in a change of substrate of 0.80 eV, against a bar of 0.40 and 1.71 for predicting no change", "least_change_taken_as_resolved": "0.8 eV"}}, "failed": {"a barrier's change between two metals on one substrate": "an error of 0.44 eV, against a bar of 0.40 and 0.38 for predicting no change", "work of separation": "an error in a change of 1.04 J/m², against a bar of 0.45 and 0.54 for predicting no change"}}, "known_limit": "Against measurements of liquid metals on crystals with a gap, this method's works of separation did worse than predicting no change. They are those of ideal, clean faces, and can be many times the measured ones, above all on diamond, SiC and nitrides. Where our DFT code holds a lanthanide's 4f shell in the core, it uses pslibrary's PAW files with an added f projector. That projector was set by agreement with VASP, so a repeat in VASP isn't wholly independent.", "warnings": ["The 4f electrons of Gd are held in the core, as for a trivalent atom, by pslibrary's PAW files with an added f projector that was set by agreement with VASP.", "Only those faces of Gd₂O₃ that have small cells were tried, so it may have one of lower energy.", "Nothing tests how far the two crystals would react in time, or whether this interface could be grown. Other faces, endings or oxygen contents can give very different values."], "substrate": {"formula": "Gd2O3", "space_group": "Ia-3", "lattice_lengths_A": [10.717, 10.717, 10.717], "face": "(110)", "cells_in_the_ending": 1, "outer_planes_before_relaxing": "GdO₃, Gd₃O₂ at 0.4 Å, O at 0.6 Å, Gd₃O₃ at 2.1 Å", "on_the_relaxed_bare_face": "each element's outermost atom lies at a depth of 0.0 Å for O and 0.2 Å for Gd", "hse06_gap_eV": 5.39, "r2scan_rvv10_gap_without_spin_orbit_coupling_eV": 4.34, "spin_orbit_coupling_included": true, "bare_ionisation_energy_eV": 5.9, "bare_electron_affinity_eV": 0.5}, "film": {"formula": "HfSi", "space_group": "Pnma", "lattice_lengths_A": [6.853, 3.761, 5.218], "face": "(110)", "cells_in_the_ending": 1, "outer_planes_before_relaxing": "Si, Hf at 0.4 Å, Hf at 0.9 Å, Si₂ at 1.5 Å (the cut goes through a plane of Si₂, and leaves it partly filled, with Si)", "on_the_relaxed_bare_face": "each element's outermost atom lies at a depth of 0.0 Å for Si and 0.6 Å for Hf", "note": "The lattice lengths are the unstrained crystal's, and the bare levels the strained film's.", "bare_work_function_eV": 4.08}, "fit": "2 cells of HfSi(110) on 1 of Gd₂O₃(110), with [1-1-1] along [1-1-1], in 81.2 Å² and 156 atoms; the film is strained by +2.7% and −3.1% in the plane and +0.2% along its normal", "values": {"electron_barrier_eV": 1.06, "hole_barrier_eV": 4.33, "work_of_separation_J_per_m2": 1.79, "shortest_distance_across_A": 1.75, "interface_dipole_eV": 2.51}, "standard_errors": {"work_of_separation_J_per_m2": 0.04, "electron_barrier_eV": 0.3, "hole_barrier_eV": 0.3, "interface_dipole_eV": 0.42, "shortest_distance_across_A": 0.01}, "definitions": {"electron_barrier_eV": "The substrate's conduction edge less the Fermi level.", "hole_barrier_eV": "The Fermi level less the substrate's valence edge.", "work_of_separation_J_per_m2": "The energy to part the interface into two relaxed slabs, with the film still strained.", "shortest_distance_across_A": "The shortest distance between an atom of the substrate and one of the film.", "interface_dipole_eV": "How far joining raises the film's levels against the substrate's, from where a common vacuum level puts them.", "standard_errors": "Rough allowances for tied endings, a field in a slab, charge in r²SCAN's bands or a semimetal's gap on the k-mesh. They aren't statistical, and leave out the method's own error."}, "search": ["the learned potential PET-MAD, with D3's dispersion, relaxed 128 placings of 4 pairs of endings, and has a work of separation of 1.94 J/m² for this one", "Gd₂O₃ ends, before relaxing and in one cell of its face, in GdO₃, Gd₃O₂ at 0.4 Å, O at 0.6 Å, Gd₃O₃ at 2.1 Å", "HfSi ends, before relaxing and in one cell of its face, in Si, Hf at 0.4 Å, Hf at 0.9 Å, Si₂ at 1.5 Å (the cut goes through a plane of Si₂, and leaves it partly filled, with Si)", "the potential has no spin, and was given Y in place of Gd"], "other_endings": ["in the same DFT with HfSi ending in Hf, Si₂ at 0.6 Å, Hf at 1.2 Å, Hf at 1.6 Å, which ranks 0.01 J/m² behind: electron barrier 1.67 eV, hole barrier 3.72 eV, dipole +1.67 eV and work of separation 1.72 J/m², with a bare work function of 3.84 eV for HfSi and Si–O nearest across (its joined cell's furthest atom, of Si, moved 0.61 Å)", "in the same DFT with Gd₂O₃ ending in Gd₃O₃, GdO₃ at 0.4 Å, GdO₃ at 1.9 Å, Gd₃O₂ at 2.2 Å, which ranks 0.16 J/m² behind: electron barrier 1.08 eV, hole barrier 4.31 eV, dipole +2.70 eV and work of separation 1.62 J/m², with a bare ionisation energy of 5.69 eV for Gd₂O₃ and Si–O nearest across (its joined cell's furthest atom, of O, moved 0.83 Å)", "another pair of endings ties with the first, in this ranking or in the potential's alone, so its values could have come first"], "bonding": "shortest distance across 1.75 Å (Si–O, the film's atom first); contacts within 1.17 times their covalent radii and 0.7 Å of both atoms' shortest: Si–O 1.2 per nm² at 1.75 Å, Hf–O 4.9 per nm² at 2.08–2.17 Å, Si–Gd 6.2 per nm² at 2.69–3.22 Å, Hf–Gd 2.5 per nm² at 3.51–3.80 Å", "structure": {"cell_A": [[9.281, 0.0, 0.0], [-3.094, 8.75, 0.0], [0.0, 0.0, 43.2]], "symbols": "Gd O O O Gd Gd O O O Gd O Gd O O Gd Gd O O Gd O Gd O O O Gd Gd O O O Gd O Gd O O Gd Gd O O Gd O Gd O O O Gd Gd O O O Gd O Gd O O Gd Gd O O Gd O Gd O O O Gd Gd O O O Gd O Gd O O Gd Gd O O Gd O Gd O O O Gd Gd O O O Gd O Gd O O Gd Gd O O Gd O Si Hf Hf Si Si Hf Hf Si Si Hf Hf Si Si Hf Hf Si Si Hf Hf Si Si Hf Hf Si Si Hf Hf Si Si Hf Hf Si Si Hf Hf Si Si Hf Hf Si Si Hf Hf Si Si Hf Hf Si Si Hf Hf Si Si Hf Hf Si", "substrate_atoms": 100, "positions_from_the_learned_potential_A": [[1.77, 5.19, 6.83], [5.5, 8.12, 6.8], [5.23, 0.87, 6.76], [3.97, 5.2, 6.88], [4.45, 2.97, 7.03], [-1.78, 7.34, 7.03], [6.57, 3.3, 7.17], [2.1, 3.13, 7.1], [-0.42, 5.6, 6.99], [7.39, 1.2, 7.18], [-0.76, 8.65, 8.36], [4.45, 6.7, 8.38], [2.08, 6.52, 8.5], [-0.49, 2.3, 8.65], [-1.51, 4.33, 8.62], [1.52, 8.74, 8.68], [6.69, 6.4, 8.79], [4.06, 2.18, 9.03], [1.71, 2.02, 8.96], [6.86, 0.11, 9.02], [-1.33, 7.49, 10.38], [6.68, 3.29, 10.42], [4.11, 5.67, 10.4], [-0.48, 5.33, 10.51], [1.74, 5.74, 10.6], [7.92, 1.39, 10.59], [2.07, 3.52, 10.66], [0.83, 7.92, 10.74], [0.86, 0.79, 10.76], [4.46, 3.44, 10.82], [3.95, 8.74, 12.11], [7.54, 4.51, 12.19], [-2.35, 6.8, 12.2], [3.83, 1.87, 12.33], [4.64, 6.56, 12.43], [1.55, 2.19, 12.43], [-0.74, 2.5, 12.52], [2.35, 6.32, 12.65], [1.74, 8.61, 12.66], [5.33, 4.38, 12.75], [7.93, 0.96, 14.08], [2.24, 3.55, 14.16], [-0.86, 5.19, 14.17], [1.01, 0.88, 14.25], [-1.74, 7.38, 14.32], [4.45, 3.01, 14.32], [0.49, 7.81, 14.39], [5.18, 7.49, 14.48], [5.7, 1.11, 14.49], [1.35, 5.61, 14.56], [5.45, 4.3, 15.9], [1.35, 2.32, 15.98], [8.27, 2.14, 15.99], [2.6, 6.7, 16.12], [4.64, 0.0, 16.22], [-1.55, 4.38, 16.22], [3.58, 2.05, 16.31], [-2.08, 6.61, 16.44], [4.83, 6.43, 16.45], [0.74, 4.45, 16.54], [4.83, 3.14, 17.87], [0.49, 7.64, 17.94], [1.01, 1.26, 17.96], [5.7, 0.94, 18.04], [7.93, 1.37, 18.11], [1.74, 5.74, 18.11], [5.18, 7.87, 18.18], [7.04, 3.56, 18.26], [3.95, 5.2, 18.28], [-1.74, 7.79, 18.35], [0.89, 4.37, 19.69], [4.43, 0.13, 19.67], [3.8, 2.43, 19.75], [6.9, 6.25, 19.91], [1.55, 2.18, 19.95], [4.63, 6.55, 19.96], [2.36, 6.89, 20.12], [8.57, 1.95, 20.21], [-1.31, 4.27, 20.1], [-0.87, 8.75, 20.26], [1.75, 5.34, 21.66], [5.3, 7.88, 21.77], [5.3, 0.85, 21.65], [4.13, 5.28, 21.87], [4.42, 3.06, 21.8], [-1.78, 7.44, 21.82], [6.65, 3.4, 21.76], [2.09, 3.17, 22.01], [-0.49, 5.55, 21.94], [7.49, 1.18, 21.99], [2.2, 0.2, 23.14], [4.57, 6.71, 23.58], [2.15, 6.59, 23.56], [-0.6, 2.13, 23.59], [7.67, 4.39, 23.41], [1.22, 8.74, 23.4], [6.83, 6.42, 23.89], [4.06, 2.25, 23.92], [1.71, 2.15, 23.92], [6.95, 0.07, 24.02], [-0.62, 2.8, 36.44], [6.6, 0.98, 35.83], [0.36, 0.44, 35.33], [4.53, 7.37, 35.24], [5.6, 3.35, 34.88], [3.42, 1.57, 34.26], [8.1, 3.25, 33.79], [5.9, 1.45, 33.36], [0.86, 1.74, 33.09], [8.0, 0.02, 32.7], [4.93, 3.8, 32.18], [2.8, 2.11, 31.73], [7.04, 2.39, 31.45], [4.84, 0.58, 31.04], [0.25, 2.2, 30.55], [7.34, 0.41, 30.15], [5.37, 5.06, 29.8], [3.24, 3.34, 29.35], [6.36, 2.78, 28.85], [4.22, 1.05, 28.38], [8.44, 1.31, 28.22], [3.18, 8.23, 27.91], [4.72, 5.53, 27.23], [5.65, 8.14, 26.73], [6.78, 4.04, 26.33], [4.65, 2.33, 25.91], [8.05, 1.83, 25.57], [6.04, 0.07, 25.5], [2.47, 7.18, 36.44], [0.41, 5.36, 35.83], [3.46, 4.81, 35.33], [1.43, 3.0, 35.24], [-0.59, 7.73, 34.88], [6.52, 5.94, 34.26], [1.91, 7.63, 33.79], [-0.29, 5.82, 33.36], [3.96, 6.12, 33.09], [1.82, 4.39, 32.7], [-1.26, 8.18, 32.18], [5.9, 6.49, 31.73], [0.85, 6.76, 31.45], [-1.35, 4.96, 31.04], [3.34, 6.58, 30.53], [1.18, 4.79, 30.17], [2.29, 0.68, 29.82], [6.33, 7.73, 29.38], [0.16, 7.14, 28.86], [7.3, 5.45, 28.38], [2.26, 5.68, 28.2], [0.06, 3.86, 27.99], [1.63, 1.19, 27.3], [2.5, 3.77, 26.65], [0.48, 8.43, 26.38], [-1.61, 6.67, 25.87], [1.76, 6.25, 25.58], [0.05, 4.32, 25.54]], "relaxed_positions_A": [[1.77, 5.19, 6.83], [5.5, 8.12, 6.8], [5.23, 0.87, 6.76], [3.97, 5.2, 6.88], [4.45, 2.97, 7.03], [-1.78, 7.34, 7.03], [6.57, 3.3, 7.17], [2.1, 3.13, 7.1], [-0.42, 5.6, 6.99], [7.39, 1.2, 7.18], [-0.76, 8.65, 8.36], [4.45, 6.7, 8.38], [2.08, 6.52, 8.5], [-0.49, 2.3, 8.65], [-1.51, 4.33, 8.62], [1.52, 8.74, 8.68], [6.69, 6.4, 8.79], [4.06, 2.18, 9.03], [1.71, 2.02, 8.96], [6.86, 0.11, 9.02], [-1.33, 7.49, 10.38], [6.68, 3.29, 10.42], [4.11, 5.67, 10.4], [-0.48, 5.33, 10.51], [1.74, 5.74, 10.6], [7.92, 1.39, 10.59], [2.07, 3.52, 10.66], [0.83, 7.92, 10.74], [0.86, 0.79, 10.76], [4.46, 3.44, 10.82], [3.95, 8.74, 12.11], [7.54, 4.51, 12.19], [-2.35, 6.8, 12.2], [3.83, 1.87, 12.33], [4.64, 6.56, 12.43], [1.55, 2.19, 12.43], [-0.74, 2.5, 12.52], [2.35, 6.32, 12.65], [1.74, 8.61, 12.66], [5.33, 4.38, 12.75], [7.93, 0.96, 14.08], [2.24, 3.55, 14.16], [-0.86, 5.19, 14.17], [1.01, 0.88, 14.25], [-1.74, 7.38, 14.32], [4.45, 3.01, 14.32], [0.49, 7.81, 14.39], [5.18, 7.49, 14.48], [5.7, 1.11, 14.49], [1.35, 5.61, 14.56], [5.45, 4.3, 15.9], [1.35, 2.32, 15.98], [8.27, 2.14, 15.99], [2.6, 6.7, 16.12], [4.64, 0.0, 16.22], [-1.55, 4.38, 16.22], [3.58, 2.05, 16.31], [-2.08, 6.61, 16.44], [4.83, 6.43, 16.45], [0.74, 4.45, 16.54], [4.83, 3.14, 17.87], [0.49, 7.64, 17.94], [1.01, 1.26, 17.96], [5.7, 0.94, 18.04], [7.93, 1.37, 18.11], [1.74, 5.74, 18.11], [5.18, 7.87, 18.18], [7.04, 3.56, 18.26], [3.95, 5.2, 18.28], [-1.74, 7.79, 18.35], [0.89, 4.37, 19.7], [4.43, 0.14, 19.74], [3.82, 2.44, 19.79], [6.9, 6.26, 19.91], [1.55, 2.18, 20.05], [4.63, 6.54, 20.04], [2.36, 6.89, 20.13], [8.55, 1.93, 20.23], [-1.32, 4.26, 20.17], [-0.86, 8.74, 20.27], [1.76, 5.37, 21.74], [5.29, 7.86, 21.84], [5.29, 0.83, 21.72], [4.14, 5.29, 21.94], [4.42, 3.05, 21.92], [-1.78, 7.45, 21.91], [6.66, 3.39, 21.81], [2.07, 3.18, 22.07], [-0.5, 5.54, 22.0], [7.49, 1.17, 22.09], [2.14, 0.3, 23.16], [4.59, 6.7, 23.75], [2.15, 6.55, 23.68], [-0.63, 2.15, 23.68], [7.64, 4.4, 23.54], [1.17, 8.72, 23.51], [6.88, 6.48, 24.0], [4.06, 2.26, 24.02], [1.69, 2.22, 24.09], [6.98, 0.08, 24.16], [-0.61, 2.86, 36.59], [6.61, 1.04, 35.98], [0.38, 0.5, 35.48], [4.54, 7.43, 35.39], [5.61, 3.41, 35.02], [3.44, 1.62, 34.41], [8.11, 3.31, 33.94], [5.91, 1.51, 33.51], [0.87, 1.8, 33.23], [8.02, 0.08, 32.84], [4.94, 3.86, 32.32], [2.82, 2.17, 31.87], [7.05, 2.45, 31.6], [4.85, 0.64, 31.18], [0.26, 2.23, 30.67], [7.35, 0.45, 30.29], [5.38, 5.1, 29.93], [3.27, 3.37, 29.47], [6.39, 2.82, 28.98], [4.25, 1.11, 28.51], [8.47, 1.34, 28.32], [3.2, 8.26, 28.02], [4.75, 5.54, 27.36], [5.66, 8.16, 26.86], [6.81, 4.06, 26.44], [4.68, 2.35, 26.02], [8.01, 1.77, 25.64], [5.99, 0.03, 25.6], [2.48, 7.24, 36.59], [0.42, 5.41, 35.98], [3.47, 4.87, 35.48], [1.44, 3.06, 35.39], [-0.58, 7.78, 35.02], [6.53, 6.0, 34.41], [1.93, 7.69, 33.94], [-0.28, 5.88, 33.51], [3.97, 6.18, 33.23], [1.83, 4.45, 32.84], [-1.25, 8.23, 32.32], [5.91, 6.54, 31.87], [0.86, 6.82, 31.6], [-1.34, 5.02, 31.18], [3.35, 6.62, 30.67], [1.19, 4.82, 30.31], [2.3, 0.71, 29.96], [6.36, 7.76, 29.5], [0.2, 7.18, 29.0], [7.34, 5.49, 28.51], [2.29, 5.71, 28.33], [0.1, 3.89, 28.13], [1.66, 1.18, 27.44], [2.53, 3.78, 26.78], [0.53, 8.46, 26.5], [-1.6, 6.7, 26.0], [1.75, 6.22, 25.69], [-0.01, 4.32, 25.68]], "largest_force_eV_per_A": 0.072}, "run_times": ["structure search with the learned potential PET-MAD and D3 (156 atoms): 534 s on 16 vCPUs (AMD EPYC).", "r²SCAN+rVV10 potentials and edges of a bulk crystal in our DFT code (40 atoms): 15 s on 16 vCPUs (AMD EPYC).", "HSE06 band edges of a bulk crystal in our DFT code (40 atoms): 206 s on 60 vCPUs (AMD EPYC).", "r²SCAN+rVV10 relaxation of a slab in our DFT code, 7 runs (100 to 156 atoms): 324 to 4,434 s each on 16 vCPUs (Intel Xeon).", "r²SCAN+rVV10 single point of a slab in our DFT code, 5 runs (100 to 156 atoms): 374 to 9,254 s each on 16 vCPUs (Intel Xeon).", "r²SCAN+rVV10 relaxation of a slab in our DFT code, 2 runs (56 atoms): 87 to 101 s each on 16 vCPUs (Intel Xeon).", "r²SCAN+rVV10 single point of a slab in our DFT code, 2 runs (56 atoms): 53 to 145 s each on 16 vCPUs (Intel Xeon)."]}